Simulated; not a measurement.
{"material": "Fddd Sc₂S₃(001) on F-43m ZnTe(110)", "family": "junctions of semiconductors and insulators", "design": {"substrate": "ZnTe", "film": "Sc2S3", "fit": 1}, "method": "One abrupt interface between two stoichiometric slabs in vacuum, at 0 K, with the film strained to the substrate. Indices are on the axes of each space group's standard setting. Each crystal was relaxed beforehand in r²SCAN+rVV10 in VASP. The learned potential PET-MAD ranked its faces and endings, and with D3 chose the arrangement, and but for magnetic metals and some other magnets set the film's thinning and inner displacements and each slab's far face, which DFT holds as they are. r²SCAN+rVV10 in our DFT code (PAW, 480 eV, dipole correction) relaxed up to 6 Å on each side of the interface, and the same atoms of each slab alone, for up to three pairs of endings. The values are those of the pair with the highest work of separation less the cost of its two cuts, which is the potential's less what the bare slabs gain in DFT. Band edges are those of the unstrained bulk crystals in HSE06, plus any spin–orbit shift from r²SCAN in VASP, lined up by the atoms' potentials in each slab's middle, and followed to the interface along any field there.", "check_against_measurements": {"summary": "The valence offsets were compared with published measurements on 103 pairs, whatever face was measured, and the conduction offsets on 40, many of them derived from measured gaps. They were 0.91 and 0.93 eV off (root mean square). Half of the valence offsets were within 0.38 eV, but 19 missed by over 1 eV, and the worst by 3.9 eV. Sorted afterwards, those with a face that is said to be made neutral by a partly filled plane, or with a warning of a field, did no better than predicting no change, and those with a gap of over 6 eV were about 1.2 eV off. The work and the dipole are unchecked. About a fifth of the library was added after this comparison: most of its magnets, ordered alloys and semimetals, every crystal of over 24 atoms, and those with Pr, Nd or a noble gas.", "properties": {"valence offset": {"bar": "missed, with a mean error in a change of 0.92 eV, against a bar of 0.35 and 1.76 for predicting no change", "least_change_taken_as_resolved": "0.95 eV"}, "conduction offset": {"bar": "missed, with a mean error in a change of 0.70 eV, against a bar of 0.35 and 1.42 for predicting no change", "least_change_taken_as_resolved": "0.95 eV"}}}, "known_limit": "Our DFT code often warns that a k-mesh, which is shifted off Γ, lacks the crystal's symmetry. For 107 bulk crystals with that warning, the HSE06 gaps were within 0.1 eV of VASP's. Its effect on the slabs is untested.", "warnings": ["Nothing tests how far the two crystals would react in time, or whether this interface could be grown. Other faces, endings or oxygen contents can give very different values."], "substrate": {"formula": "ZnTe", "space_group": "F-43m", "lattice_lengths_A": [6.085, 6.085, 6.085], "face": "(110)", "cells_in_the_ending": 1, "outer_planes_before_relaxing": "ZnTe, ZnTe at 2.2 Å", "on_the_relaxed_bare_face": "each element's outermost atom lies at a depth of 0.0 Å for Te and 0.7 Å for Zn", "hse06_gap_eV": 2.03, "r2scan_rvv10_gap_without_spin_orbit_coupling_eV": 1.83, "spin_orbit_coupling_included": true, "bare_ionisation_energy_eV": 5.37, "bare_electron_affinity_eV": 3.34}, "film": {"formula": "Sc2S3", "space_group": "Fddd", "lattice_lengths_A": [7.385, 10.382, 22.053], "face": "(001)", "cells_in_the_ending": 1, "outer_planes_before_relaxing": "ScS₂, Sc₂S₂ at 1.8 Å", "on_the_relaxed_bare_face": "each element's outermost atom lies at a depth of 0.0 Å for S and 0.3 Å for Sc", "note": "The lattice lengths are the unstrained crystal's, and the bare levels the strained film's.", "hse06_gap_eV": 1.93, "r2scan_rvv10_gap_without_spin_orbit_coupling_eV": 1.31, "spin_orbit_coupling_included": false, "bare_ionisation_energy_eV": 6.07, "bare_electron_affinity_eV": 4.14}, "fit": "2 cells of Sc₂S₃(001) on 3 of ZnTe(110), with [100] along [1-1-2], in 78.6 Å² and 134 atoms; the film is strained by +1.5% and +0.9% in the plane and −0.4% along its normal", "values": {"valence_offset_eV": -0.6, "conduction_offset_eV": -0.7, "work_of_separation_J_per_m2": 0.32, "shortest_distance_across_A": 2.42, "interface_dipole_eV": 0.1, "alignment": "staggered (type II), with the lower conduction edge in Sc₂S₃ and the higher valence edge in ZnTe"}, "standard_errors": {}, "definitions": {"valence_offset_eV": "The film's valence edge less the substrate's.", "conduction_offset_eV": "The film's conduction edge less the substrate's.", "work_of_separation_J_per_m2": "The energy to part the interface into two relaxed slabs, with the film still strained.", "shortest_distance_across_A": "The shortest distance between an atom of the substrate and one of the film.", "interface_dipole_eV": "How far joining raises the film's levels against the substrate's, from where a common vacuum level puts them."}, "search": ["the learned potential PET-MAD, with D3's dispersion, relaxed 32 placings, and has a work of separation of 0.36 J/m² for this one", "ZnTe ends, before relaxing and in one cell of its face, in ZnTe, ZnTe at 2.2 Å", "Sc₂S₃ ends, before relaxing and in one cell of its face, in ScS₂, Sc₂S₂ at 1.8 Å"], "other_endings": [], "bonding": "shortest distance across 2.42 Å (S–Zn, the film's atom first); contacts within 1.17 times their covalent radii and 0.7 Å of both atoms' shortest: S–Zn 1.3 per nm² at 2.42 Å, Sc–Te 2.5 per nm² at 3.00–3.06 Å", "structure": {"cell_A": [[4.303, 6.085, 0.0], [-8.606, 6.085, 0.0], [0.0, 0.0, 53.76]], "symbols": "Zn Te Zn Te Zn Te Zn Te Zn Te Zn Te Zn Te Zn Te Zn Te Zn Te Zn Te Zn Te Zn Te Zn Te Zn Te Zn Te Zn Te Zn Te Zn Te Zn Te Zn Te Zn Te Zn Te Zn Te Zn Te Zn Te Zn Te Sc S S Sc S S Sc S S Sc Sc S S Sc S S Sc S S Sc Sc S S Sc S S Sc S S Sc Sc S S Sc S S Sc S S Sc Sc S S Sc S S Sc S S Sc Sc S S Sc S S Sc S S Sc Sc S S Sc S S Sc S S Sc Sc S S Sc S S Sc S S Sc", "substrate_atoms": 54, "positions_from_the_learned_potential_A": [[-4.31, 5.62, 7.5], [-2.15, 10.49, 6.78], [-2.15, 9.14, 9.04], [-4.31, 7.61, 9.14], [-4.3, 12.16, 11.29], [-2.15, 10.63, 11.24], [-2.15, 9.13, 13.41], [-4.3, 7.61, 13.41], [-4.3, 6.09, 15.56], [-2.15, 10.65, 15.56], [-2.15, 9.13, 17.71], [-4.3, 7.61, 17.71], [-4.31, 6.1, 19.85], [-6.48, 4.61, 19.82], [-2.17, 9.11, 21.89], [-4.36, 7.68, 21.99], [-4.23, 5.65, 23.55], [-2.07, 10.45, 24.13], [-4.31, 11.7, 7.5], [2.15, 4.4, 6.78], [2.15, 3.06, 9.04], [-0.0, 1.53, 9.14], [0.0, 6.07, 11.29], [2.15, 4.55, 11.24], [-6.45, 9.13, 13.41], [-0.0, 1.52, 13.41], [0.0, 0.0, 15.56], [2.15, 4.56, 15.56], [2.15, 3.04, 17.71], [-0.0, 1.52, 17.71], [-0.02, 0.06, 19.95], [2.16, 4.54, 19.91], [2.04, 3.08, 22.15], [0.03, 1.4, 22.26], [-4.22, 11.92, 24.59], [2.0, 4.71, 24.28], [-0.01, 5.62, 7.5], [-2.15, 4.4, 6.78], [-2.15, 3.06, 9.04], [-0.0, 7.61, 9.14], [-4.3, 6.07, 11.29], [-2.15, 4.55, 11.24], [-2.15, 3.04, 13.41], [0.0, 7.61, 13.41], [-0.0, 6.09, 15.56], [-2.15, 4.56, 15.56], [-2.15, 3.04, 17.71], [-0.0, 7.61, 17.71], [0.01, 6.03, 19.79], [-2.15, 4.55, 19.84], [-2.05, 2.98, 21.96], [0.0, 7.69, 21.81], [-0.15, 5.85, 23.54], [-2.12, 4.37, 24.13], [-0.38, 7.39, 46.72], [-2.36, 8.81, 46.98], [1.6, 5.97, 46.98], [-3.61, 7.39, 45.26], [-1.43, 5.87, 45.13], [-3.63, 2.83, 45.13], [-5.76, 4.35, 45.22], [1.74, 5.96, 43.41], [-2.5, 8.82, 43.41], [-0.38, 7.39, 43.29], [-3.61, 7.39, 41.53], [-3.59, 2.74, 41.47], [-1.47, 5.96, 41.47], [-2.53, 4.35, 39.76], [-2.57, 8.86, 39.7], [1.81, 5.93, 39.7], [-0.38, 7.39, 39.64], [-1.55, 5.86, 37.92], [-3.52, 2.84, 37.92], [-3.61, 7.39, 37.86], [-2.53, 4.35, 36.04], [1.86, 5.88, 35.98], [-2.62, 8.9, 35.98], [0.7, 4.35, 34.26], [-3.56, 2.88, 34.2], [-1.49, 5.81, 34.2], [-1.45, 1.3, 34.14], [-2.55, 9.0, 32.43], [1.79, 5.78, 32.43], [-2.53, 4.35, 32.37], [0.69, 4.34, 30.59], [-1.42, 5.78, 30.51], [-3.62, 2.92, 30.51], [-0.34, 7.39, 28.73], [1.78, 5.82, 28.74], [-2.5, 8.92, 28.74], [-2.52, 4.36, 28.64], [-3.75, 2.89, 26.97], [-1.24, 5.81, 27.01], [-5.78, 4.27, 27.06], [-6.83, 7.39, 46.72], [-0.21, 2.73, 46.98], [-4.85, 5.97, 46.98], [-1.46, 1.3, 45.26], [-7.89, 5.87, 45.13], [-5.78, 8.91, 45.13], [0.7, 4.35, 45.22], [-4.71, 5.96, 43.41], [-0.35, 2.74, 43.41], [-6.83, 7.39, 43.29], [-1.45, 1.31, 41.53], [-5.74, 8.83, 41.47], [-7.93, 5.96, 41.47], [-4.68, 10.43, 39.76], [-0.42, 2.77, 39.7], [-4.64, 5.93, 39.7], [-6.83, 7.39, 39.64], [-8.0, 5.86, 37.92], [-5.67, 8.93, 37.92], [-1.46, 1.31, 37.86], [-4.68, 10.44, 36.04], [-4.59, 5.88, 35.98], [-0.47, 2.81, 35.98], [-5.76, 4.35, 34.26], [-5.71, 8.97, 34.2], [-7.95, 5.81, 34.2], [-3.61, 7.39, 34.14], [-0.4, 2.91, 32.43], [-4.66, 5.78, 32.43], [-4.68, 10.43, 32.37], [-5.75, 4.34, 30.58], [-7.88, 5.76, 30.49], [-5.81, 8.97, 30.54], [-6.84, 7.41, 28.74], [-4.75, 5.81, 28.69], [-0.33, 2.85, 28.72], [-4.71, 10.37, 28.7], [-5.81, 8.87, 27.04], [-7.9, 5.85, 26.91], [0.78, 4.32, 27.06]], "relaxed_positions_A": [[-4.31, 5.62, 7.5], [-2.15, 10.49, 6.78], [-2.15, 9.14, 9.04], [-4.31, 7.61, 9.14], [-4.3, 12.16, 11.29], [-2.15, 10.63, 11.24], [-2.15, 9.13, 13.41], [-4.3, 7.61, 13.41], [-4.3, 6.09, 15.56], [-2.15, 10.65, 15.56], [-2.15, 9.13, 17.71], [-4.3, 7.61, 17.71], [-4.31, 6.1, 19.86], [-6.48, 4.61, 19.82], [-2.16, 9.1, 21.89], [-4.36, 7.68, 21.99], [-4.22, 5.66, 23.55], [-2.07, 10.44, 24.13], [-4.31, 11.7, 7.5], [2.15, 4.4, 6.78], [2.15, 3.06, 9.04], [-0.0, 1.53, 9.14], [0.0, 6.07, 11.29], [2.15, 4.55, 11.24], [-6.45, 9.13, 13.41], [0.0, 1.52, 13.41], [0.0, 0.0, 15.56], [2.15, 4.56, 15.56], [2.15, 3.04, 17.71], [0.0, 1.52, 17.71], [-0.02, 0.06, 19.96], [2.16, 4.53, 19.92], [2.03, 3.08, 22.15], [0.02, 1.4, 22.26], [-4.21, 11.9, 24.59], [2.0, 4.7, 24.28], [-0.01, 5.62, 7.5], [-2.15, 4.4, 6.78], [-2.15, 3.06, 9.04], [-0.0, 7.61, 9.14], [-4.3, 6.07, 11.29], [-2.15, 4.55, 11.24], [-2.15, 3.04, 13.41], [0.0, 7.61, 13.41], [0.0, 6.09, 15.56], [-2.15, 4.56, 15.56], [-2.15, 3.04, 17.71], [0.0, 7.61, 17.71], [0.01, 6.02, 19.79], [-2.15, 4.55, 19.83], [-2.04, 3.0, 21.96], [0.01, 7.69, 21.81], [-0.17, 5.86, 23.54], [-2.13, 4.36, 24.13], [-0.38, 7.39, 46.73], [-2.36, 8.81, 46.99], [1.6, 5.97, 47.0], [-3.61, 7.39, 45.27], [-1.43, 5.87, 45.14], [-3.62, 2.83, 45.14], [-5.76, 4.35, 45.23], [1.74, 5.96, 43.42], [-2.5, 8.83, 43.42], [-0.38, 7.39, 43.3], [-3.6, 7.39, 41.54], [-3.59, 2.74, 41.48], [-1.47, 5.96, 41.48], [-2.53, 4.35, 39.77], [-2.57, 8.86, 39.71], [1.82, 5.93, 39.71], [-0.38, 7.39, 39.65], [-1.55, 5.86, 37.93], [-3.51, 2.84, 37.93], [-3.61, 7.39, 37.87], [-2.53, 4.35, 36.05], [1.86, 5.88, 35.99], [-2.62, 8.9, 35.99], [0.7, 4.35, 34.27], [-3.56, 2.88, 34.21], [-1.49, 5.81, 34.21], [-1.45, 1.3, 34.16], [-2.55, 9.0, 32.44], [1.79, 5.78, 32.44], [-2.53, 4.35, 32.38], [0.69, 4.34, 30.61], [-1.42, 5.79, 30.52], [-3.62, 2.92, 30.52], [-0.34, 7.39, 28.75], [1.78, 5.82, 28.75], [-2.5, 8.91, 28.76], [-2.52, 4.36, 28.65], [-3.75, 2.89, 26.98], [-1.24, 5.82, 27.01], [-5.78, 4.27, 27.07], [-6.83, 7.39, 46.73], [-0.2, 2.73, 46.99], [-4.85, 5.97, 47.0], [-1.45, 1.31, 45.27], [-7.89, 5.87, 45.14], [-5.78, 8.91, 45.14], [0.7, 4.35, 45.23], [-4.71, 5.96, 43.42], [-0.34, 2.74, 43.42], [-6.83, 7.39, 43.3], [-1.45, 1.31, 41.54], [-5.74, 8.83, 41.48], [-7.93, 5.96, 41.48], [-4.68, 10.43, 39.77], [-0.41, 2.77, 39.71], [-4.64, 5.93, 39.71], [-6.83, 7.39, 39.65], [-8.0, 5.86, 37.93], [-5.66, 8.93, 37.93], [-1.45, 1.31, 37.87], [-4.68, 10.44, 36.05], [-4.59, 5.88, 35.99], [-0.47, 2.81, 35.99], [-5.75, 4.35, 34.27], [-5.71, 8.97, 34.21], [-7.95, 5.81, 34.21], [-3.6, 7.39, 34.16], [-0.4, 2.91, 32.44], [-4.66, 5.78, 32.44], [-4.68, 10.43, 32.38], [-5.75, 4.34, 30.6], [-7.88, 5.76, 30.5], [-5.81, 8.97, 30.55], [-6.84, 7.41, 28.75], [-4.75, 5.82, 28.7], [-0.33, 2.85, 28.72], [-4.7, 10.37, 28.71], [-5.81, 8.88, 27.05], [-7.89, 5.85, 26.92], [0.78, 4.34, 27.07]], "largest_force_eV_per_A": 0.011}, "run_times": ["structure search with the learned potential PET-MAD and D3 (134 atoms): 128 s on 16 vCPUs (AMD EPYC).", "r²SCAN+rVV10 potentials and edges of a bulk crystal in our DFT code, 2 runs (2 to 20 atoms): 4 to 6 s each on 16 vCPUs (AMD EPYC).", "HSE06 band edges of a bulk crystal in our DFT code (2 atoms): 26 s on 16 vCPUs (Intel Xeon).", "HSE06 band edges of a bulk crystal in our DFT code (20 atoms): 10 s on 60 vCPUs (AMD EPYC).", "r²SCAN+rVV10 relaxation of a slab in our DFT code, 3 runs (54 to 134 atoms): 25 to 439 s each on 16 vCPUs (AMD EPYC, Intel Xeon).", "r²SCAN+rVV10 single point of a slab in our DFT code, 3 runs (54 to 134 atoms): 31 to 285 s each on 16 vCPUs (AMD EPYC, Intel Xeon)."]}